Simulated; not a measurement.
{"material": "I4/mmm Ca₄As₂O(001) on Fm-3m CaF₂(111)", "family": "junctions of semiconductors and insulators", "design": {"substrate": "CaF2", "film": "Ca4As2O", "fit": 1}, "method": "One abrupt interface between two stoichiometric slabs in vacuum, at 0 K, with the film strained to the substrate. Indices are on the axes of each space group's standard setting. Each crystal was relaxed beforehand in r²SCAN+rVV10 in VASP. The learned potential PET-MAD ranked its faces and endings, and with D3 chose the arrangement, and but for magnetic metals and some other magnets set the film's thinning and inner displacements and each slab's far face, which DFT holds as they are. r²SCAN+rVV10 in our DFT code (PAW, 480 eV, dipole correction) relaxed up to 6 Å on each side of the interface, and the same atoms of each slab alone, for up to three pairs of endings. The values are those of the pair with the highest work of separation less the cost of its two cuts, which is the potential's less what the bare slabs gain in DFT. Band edges are those of the unstrained bulk crystals in HSE06, plus any spin–orbit shift from r²SCAN in VASP, lined up by the atoms' potentials in each slab's middle, and followed to the interface along any field there.", "check_against_measurements": {"summary": "The valence offsets were compared with published measurements on 103 pairs, whatever face was measured, and the conduction offsets on 40, many of them derived from measured gaps. They were 0.91 and 0.93 eV off (root mean square). Half of the valence offsets were within 0.38 eV, but 19 missed by over 1 eV, and the worst by 3.9 eV. Sorted afterwards, those with a face that is said to be made neutral by a partly filled plane, or with a warning of a field, did no better than predicting no change, and those with a gap of over 6 eV were about 1.2 eV off. The work and the dipole are unchecked. About a fifth of the library was added after this comparison: most of its magnets, ordered alloys and semimetals, every crystal of over 24 atoms, and those with Pr, Nd or a noble gas.", "properties": {"valence offset": {"bar": "missed, with a mean error in a change of 0.92 eV, against a bar of 0.35 and 1.76 for predicting no change", "least_change_taken_as_resolved": "0.95 eV"}, "conduction offset": {"bar": "missed, with a mean error in a change of 0.70 eV, against a bar of 0.35 and 1.42 for predicting no change", "least_change_taken_as_resolved": "0.95 eV"}}}, "known_limit": "Our DFT code often warns that a k-mesh, which is shifted off Γ, lacks the crystal's symmetry. For 107 bulk crystals with that warning, the HSE06 gaps were within 0.1 eV of VASP's. Its effect on the slabs is untested.", "warnings": ["Nothing tests how far the two crystals would react in time, or whether this interface could be grown. Other faces, endings or oxygen contents can give very different values."], "substrate": {"formula": "CaF2", "space_group": "Fm-3m", "lattice_lengths_A": [5.427, 5.427, 5.427], "face": "(111)", "cells_in_the_ending": 1, "outer_planes_before_relaxing": "F, Ca at 0.8 Å, F at 1.6 Å", "on_the_relaxed_bare_face": "each element's outermost atom lies at a depth of 0.0 Å for F and 0.8 Å for Ca", "hse06_gap_eV": 9.49, "r2scan_rvv10_gap_without_spin_orbit_coupling_eV": 7.94, "spin_orbit_coupling_included": false, "bare_ionisation_energy_eV": 9.66, "bare_electron_affinity_eV": 0.16}, "film": {"formula": "Ca4As2O", "space_group": "I4/mmm", "lattice_lengths_A": [4.53, 4.53, 15.358], "face": "(001)", "cells_in_the_ending": 1, "outer_planes_before_relaxing": "Ca, As at 0.5 Å, Ca₂O at 2.6 Å", "on_the_relaxed_bare_face": "each element's outermost atom lies at a depth of 0.0 Å for Ca, 0.4 Å for As and 2.4 Å for O", "note": "The lattice lengths are the unstrained crystal's, and the bare levels the strained film's.", "hse06_gap_eV": 1.86, "r2scan_rvv10_gap_without_spin_orbit_coupling_eV": 1.55, "spin_orbit_coupling_included": true, "bare_ionisation_energy_eV": 4.04, "bare_electron_affinity_eV": 2.18}, "fit": "3 cells of Ca₄As₂O(001) on 5 of CaF₂(111), with [1-10] along [1-21], in 63.8 Å² and 153 atoms; the film is strained by +3.7% and −0.2% in the plane and −0.6% along its normal", "values": {"valence_offset_eV": 6.14, "conduction_offset_eV": -1.5, "work_of_separation_J_per_m2": 0.58, "shortest_distance_across_A": 2.26, "interface_dipole_eV": 0.52, "alignment": "straddling (type I), with the lower conduction edge in Ca₄As₂O and the higher valence edge in Ca₄As₂O"}, "standard_errors": {}, "definitions": {"valence_offset_eV": "The film's valence edge less the substrate's.", "conduction_offset_eV": "The film's conduction edge less the substrate's.", "work_of_separation_J_per_m2": "The energy to part the interface into two relaxed slabs, with the film still strained.", "shortest_distance_across_A": "The shortest distance between an atom of the substrate and one of the film.", "interface_dipole_eV": "How far joining raises the film's levels against the substrate's, from where a common vacuum level puts them."}, "search": ["the learned potential PET-MAD, with D3's dispersion, relaxed 32 placings, and has a work of separation of 0.86 J/m² for this one", "CaF₂ ends, before relaxing and in one cell of its face, in F, Ca at 0.8 Å, F at 1.6 Å", "Ca₄As₂O ends, before relaxing and in one cell of its face, in Ca, As at 0.5 Å, Ca₂O at 2.6 Å"], "other_endings": [], "bonding": "shortest distance across 2.26 Å (Ca–F, the film's atom first); contacts within 1.17 times their covalent radii and 0.7 Å of both atoms' shortest: Ca–F 6.3 per nm² at 2.26–2.46 Å, As–Ca 3.1 per nm² at 3.33 Å", "structure": {"cell_A": [[0.0, 6.647, 0.0], [-9.593, -3.323, 0.0], [0.0, 0.0, 53.76]], "symbols": "F Ca F F Ca F F Ca F F Ca F F Ca F F Ca F F Ca F F Ca F F Ca F F Ca F F Ca F F Ca F F Ca F F Ca F F Ca F F Ca F F Ca F F Ca F F Ca F F Ca F F Ca F F Ca F F Ca F F Ca F F Ca F F Ca F F Ca F F Ca F F Ca F F Ca F Ca As Ca Ca O As Ca Ca As Ca Ca O As Ca Ca As Ca Ca O As Ca Ca As Ca Ca O As Ca Ca As Ca Ca O As Ca Ca As Ca Ca O As Ca Ca As Ca Ca O As Ca Ca As Ca Ca O As Ca Ca As Ca Ca O As Ca", "substrate_atoms": 90, "positions_from_the_learned_potential_A": [[-7.67, 0.0, 6.9], [-5.75, 1.11, 7.71], [-7.67, 2.22, 8.5], [-5.76, 1.11, 10.04], [-7.68, 2.21, 10.83], [-7.67, -0.0, 11.61], [-7.67, 2.22, 13.19], [-7.67, 0.0, 13.97], [-5.76, 1.11, 14.75], [-7.67, 0.0, 16.32], [-5.76, 1.11, 17.1], [-7.67, 2.22, 17.89], [-5.74, 1.12, 19.49], [-7.62, 2.22, 20.2], [-7.6, 0.01, 21.07], [-7.57, 2.28, 22.59], [-7.77, -0.02, 23.31], [-6.01, 1.05, 24.47], [-3.83, 0.0, 6.9], [-1.92, 1.11, 7.71], [-3.83, 2.22, 8.5], [-1.92, 1.11, 10.04], [-3.84, 2.21, 10.83], [-3.84, -0.0, 11.61], [-3.84, 2.22, 13.19], [-3.84, 0.0, 13.97], [-1.92, 1.11, 14.75], [-3.84, 0.0, 16.32], [-1.92, 1.11, 17.1], [-3.84, 2.22, 17.89], [-1.97, 1.11, 19.51], [-3.87, 2.21, 20.26], [-3.93, 0.04, 21.19], [-3.84, 2.17, 22.95], [-3.8, 0.0, 23.66], [-1.43, 1.16, 24.36], [-5.75, 3.33, 6.9], [-3.84, 4.43, 7.71], [-5.75, -1.11, 8.5], [-3.84, 4.43, 10.04], [-5.76, -1.11, 10.83], [-5.76, 3.32, 11.61], [-5.76, -1.11, 13.19], [-5.76, 3.32, 13.97], [-3.84, 4.43, 14.75], [-5.76, 3.32, 16.32], [-3.84, 4.43, 17.1], [-5.76, -1.11, 17.89], [-3.85, 4.44, 19.49], [-5.73, -1.11, 20.25], [-5.66, 3.36, 21.19], [-5.75, -1.15, 22.94], [-5.81, 3.33, 23.66], [-3.6, 4.37, 24.47], [-9.59, -3.32, 6.9], [-7.67, -2.22, 7.71], [-9.59, -1.11, 8.5], [-7.67, -2.22, 10.04], [-0.0, 2.21, 10.83], [-9.59, 3.32, 11.61], [-9.59, -1.11, 13.19], [0.0, 0.0, 13.97], [-7.67, -2.22, 14.75], [0.0, 0.0, 16.32], [-7.67, -2.22, 17.1], [-9.59, -1.11, 17.89], [-7.63, -2.21, 19.51], [-0.0, 2.22, 20.14], [-0.0, 6.6, 20.87], [-0.0, 2.19, 22.41], [-9.59, 3.27, 23.05], [-8.14, -2.17, 24.35], [-1.91, 3.33, 6.9], [-9.59, 1.11, 7.71], [-1.91, 5.54, 8.5], [-9.59, 1.11, 10.04], [-1.92, 5.54, 10.83], [-1.92, 3.32, 11.61], [-1.92, 5.54, 13.19], [-1.92, 3.32, 13.97], [-9.59, 1.11, 14.75], [-1.92, 3.32, 16.32], [0.0, 4.43, 17.1], [-1.92, 5.54, 17.89], [-0.0, 4.41, 19.5], [-1.98, 5.54, 20.2], [-2.0, 3.33, 21.07], [-2.02, 5.62, 22.6], [-1.83, 3.31, 23.32], [-9.59, 1.17, 23.83], [-0.01, 0.68, 46.86], [-0.01, 3.99, 46.46], [-1.61, 2.33, 44.38], [-8.0, -0.99, 44.38], [-0.01, 0.67, 44.42], [-0.01, 3.99, 42.3], [-0.01, 0.67, 41.77], [-0.01, 3.99, 39.36], [-0.01, 0.67, 38.83], [-8.0, -0.99, 36.75], [-1.61, 2.33, 36.75], [-0.01, 3.99, 36.75], [-0.01, 0.67, 34.67], [-0.01, 3.99, 34.14], [-0.01, 0.67, 31.73], [-0.01, 3.99, 31.2], [-1.6, 2.31, 29.13], [-8.01, -1.01, 29.13], [-0.01, 0.67, 29.29], [-0.01, 3.89, 27.03], [-9.59, -2.28, 26.21], [-6.4, 0.68, 46.86], [-6.4, 3.99, 46.46], [-8.0, 2.33, 44.38], [-4.8, 2.33, 44.38], [-6.4, 0.67, 44.42], [-6.41, 3.99, 42.3], [-6.4, 0.67, 41.77], [-6.4, 3.99, 39.36], [-6.4, 0.67, 38.83], [-4.81, 2.33, 36.75], [-8.0, 2.33, 36.75], [-6.4, 3.99, 36.75], [-6.41, 0.67, 34.67], [-6.4, 3.99, 34.14], [-6.4, 0.67, 31.73], [-6.4, 3.99, 31.2], [-8.03, 2.34, 29.07], [-4.8, 2.33, 29.18], [-6.41, 0.67, 29.15], [-6.33, 3.96, 27.03], [-6.31, 0.72, 26.67], [-3.21, 4.0, 46.86], [-3.21, 0.66, 46.46], [-4.81, -0.99, 44.38], [-1.61, 5.65, 44.38], [-3.21, 3.99, 44.42], [-3.21, 0.67, 42.3], [-3.21, 3.99, 41.77], [-3.21, 0.67, 39.36], [-3.2, 3.99, 38.83], [-1.61, 5.65, 36.75], [-4.8, -0.99, 36.75], [-3.21, 0.67, 36.75], [-3.21, 3.99, 34.67], [-3.21, 0.67, 34.14], [-3.21, 3.99, 31.73], [-3.2, 0.67, 31.2], [-4.8, -0.99, 29.19], [-1.57, 5.66, 29.07], [-3.2, 3.99, 29.15], [-3.28, 0.64, 27.02], [-3.3, 4.04, 26.67]], "relaxed_positions_A": [[-7.67, 0.0, 6.9], [-5.75, 1.11, 7.71], [-7.67, 2.22, 8.5], [-5.76, 1.11, 10.04], [-7.68, 2.21, 10.83], [-7.67, -0.0, 11.61], [-7.67, 2.22, 13.19], [-7.67, 0.0, 13.97], [-5.76, 1.11, 14.75], [-7.67, 0.0, 16.32], [-5.76, 1.11, 17.1], [-7.67, 2.22, 17.89], [-5.75, 1.11, 19.44], [-7.61, 2.21, 20.23], [-7.61, -0.0, 21.05], [-7.53, 2.3, 22.58], [-7.75, -0.07, 23.33], [-5.98, 1.03, 24.41], [-3.83, 0.0, 6.9], [-1.92, 1.11, 7.71], [-3.83, 2.22, 8.5], [-1.92, 1.11, 10.04], [-3.84, 2.21, 10.83], [-3.84, -0.0, 11.61], [-3.84, 2.22, 13.19], [-3.84, 0.0, 13.97], [-1.92, 1.11, 14.75], [-3.84, 0.0, 16.32], [-1.92, 1.11, 17.1], [-3.84, 2.22, 17.89], [-1.95, 1.11, 19.47], [-3.87, 2.2, 20.29], [-3.91, 0.03, 21.08], [-3.86, 2.14, 22.86], [-3.78, 0.01, 23.73], [-1.44, 1.13, 24.32], [-5.75, 3.33, 6.9], [-3.84, 4.43, 7.71], [-5.75, -1.11, 8.5], [-3.84, 4.43, 10.04], [-5.76, -1.11, 10.83], [-5.76, 3.32, 11.61], [-5.76, -1.11, 13.19], [-5.76, 3.32, 13.97], [-3.84, 4.43, 14.75], [-5.76, 3.32, 16.32], [-3.84, 4.43, 17.1], [-5.76, -1.11, 17.89], [-3.84, 4.43, 19.44], [-5.73, -1.13, 20.29], [-5.68, 3.35, 21.08], [-5.73, -1.18, 22.86], [-5.82, 3.34, 23.73], [-3.62, 4.35, 24.41], [-9.59, -3.32, 6.9], [-7.67, -2.22, 7.71], [-9.59, -1.11, 8.5], [-7.67, -2.22, 10.04], [-0.0, 2.21, 10.83], [-9.59, 3.32, 11.61], [-9.59, -1.11, 13.19], [0.0, 0.0, 13.97], [-7.67, -2.22, 14.75], [0.0, 0.0, 16.32], [-7.67, -2.22, 17.1], [-9.59, -1.11, 17.89], [-7.64, -2.21, 19.46], [-0.0, 2.22, 20.16], [-0.0, 6.58, 20.86], [-0.0, 2.12, 22.38], [-9.59, 3.24, 23.07], [-8.12, -2.2, 24.3], [-1.91, 3.33, 6.9], [-9.59, 1.11, 7.71], [-1.91, 5.54, 8.5], [-9.59, 1.11, 10.04], [-1.92, 5.54, 10.83], [-1.92, 3.32, 11.61], [-1.92, 5.54, 13.19], [-1.92, 3.32, 13.97], [-9.59, 1.11, 14.75], [-1.92, 3.32, 16.32], [0.0, 4.43, 17.1], [-1.92, 5.54, 17.89], [-0.0, 4.39, 19.46], [-1.99, 5.54, 20.23], [-1.98, 3.32, 21.05], [-2.06, 5.63, 22.58], [-1.84, 3.25, 23.34], [-9.59, 1.1, 23.61], [-0.01, 0.73, 46.79], [-0.01, 4.04, 46.39], [-1.61, 2.39, 44.3], [-8.0, -0.94, 44.3], [-0.01, 0.72, 44.35], [-0.01, 4.05, 42.23], [-0.01, 0.73, 41.7], [-0.01, 4.05, 39.29], [-0.01, 0.72, 38.76], [-8.0, -0.94, 36.68], [-1.61, 2.39, 36.68], [-0.01, 4.05, 36.68], [-0.01, 0.72, 34.6], [-0.01, 4.05, 34.07], [-0.01, 0.72, 31.66], [-0.01, 4.05, 31.13], [-1.6, 2.38, 29.06], [-8.01, -0.95, 29.06], [-0.01, 0.73, 29.09], [-0.01, 3.99, 26.9], [-9.6, -2.3, 26.27], [-6.4, 0.73, 46.79], [-6.4, 4.04, 46.39], [-8.0, 2.39, 44.3], [-4.8, 2.38, 44.3], [-6.4, 0.72, 44.35], [-6.4, 4.05, 42.23], [-6.4, 0.73, 41.7], [-6.4, 4.05, 39.29], [-6.4, 0.72, 38.76], [-4.8, 2.39, 36.68], [-8.0, 2.39, 36.68], [-6.4, 4.05, 36.68], [-6.4, 0.72, 34.6], [-6.4, 4.05, 34.07], [-6.4, 0.72, 31.66], [-6.4, 4.05, 31.13], [-8.03, 2.4, 29.01], [-4.8, 2.39, 29.12], [-6.41, 0.73, 29.07], [-6.33, 4.01, 26.95], [-6.31, 0.77, 26.63], [-3.2, 4.05, 46.79], [-3.21, 0.72, 46.39], [-4.81, -0.94, 44.3], [-1.61, 5.71, 44.3], [-3.21, 4.05, 44.35], [-3.21, 0.72, 42.23], [-3.2, 4.05, 41.7], [-3.21, 0.72, 39.29], [-3.2, 4.05, 38.76], [-1.61, 5.71, 36.68], [-4.8, -0.94, 36.68], [-3.21, 0.73, 36.68], [-3.21, 4.05, 34.6], [-3.2, 0.73, 34.07], [-3.21, 4.05, 31.66], [-3.2, 0.72, 31.13], [-4.8, -0.94, 29.12], [-1.58, 5.72, 29.0], [-3.2, 4.05, 29.07], [-3.28, 0.69, 26.95], [-3.3, 4.1, 26.63]], "largest_force_eV_per_A": 0.042}, "run_times": ["structure search with the learned potential PET-MAD and D3 (153 atoms): 191 s on 16 vCPUs (Intel Xeon).", "r²SCAN+rVV10 potentials and edges of a bulk crystal in our DFT code, 2 runs (3 to 7 atoms): 5 to 9 s each on 16 vCPUs (AMD EPYC, Intel Xeon).", "HSE06 band edges of a bulk crystal in our DFT code, 2 runs (3 to 7 atoms): 5 to 9 s each on 16 vCPUs (AMD EPYC, Intel Xeon).", "r²SCAN+rVV10 relaxation of a slab in our DFT code, 3 runs (63 to 153 atoms): 56 to 807 s each on 16 vCPUs (AMD EPYC).", "r²SCAN+rVV10 single point of a slab in our DFT code, 3 runs (63 to 153 atoms): 35 to 218 s each on 16 vCPUs (AMD EPYC)."]}